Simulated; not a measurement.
{"formula": "Ca3Zn3Al", "space_group": "Cmcm", "property": "relaxed structure and formation energy", "method": {"name": "r²SCAN", "program": "dft", "known_error": "On alloys and other crystals with few anions or none in our tests, it missed measured formation enthalpies by 0.05 eV per atom and volumes by 1.5% on average. Its competing phases and elements may have used one too. Put on one zero, their energies agreed within 0.13 meV per atom in nine of ten, but about one magnetic run in fifty ended in another state."}, "notes": ["A learned potential took the relaxation's first steps, and DFT finished it. No distortion of lower symmetry was looked for, except any that an order of spins or orbitals brings, so the crystal may be unstable against one.", "The hull is built from a list of measured and predicted phases of these elements, in the same method. Most of those were relaxed by a learned potential and then loosely by DFT, which in a few left the potential's cell as it was.", "The states at the Fermi level are averaged over about 0.1 eV.", "A label such as Ca1 counts that element's sites, in the structure's order.", "The formation energy is relative to fcc Ca, hcp Zn and fcc Al."], "caution": "Some of these results are doubtful; see the notes after them.", "structure": {"cell": {"a": 4.396, "b": 10.877, "c": 13.914}, "sites": [["Ca", "4c", 0, 0.0128, 0.25], ["Ca", "8f", 0, 0.2766, 0.6048], ["Zn", "4c", 0, 0.314, 0.25], ["Zn", "8f", 0, 0.4359, 0.089], ["Al", "4a", 0, 0, 0]], "relaxed_in": "r²SCAN", "before_relaxation": {"source": "a guess, made by putting other elements into another crystal's structure, and relaxing or resizing it with learned potentials", "space_group": "Cmcm", "cell": {"a": 4.401, "b": 10.903, "c": 13.892}, "sites": [["Ca", "4c", 0, 0.0079, 0.25], ["Ca", "8f", 0, 0.2787, 0.6046], ["Zn", "4c", 0, 0.3073, 0.25], ["Zn", "8f", 0, 0.4332, 0.0882], ["Al", "4a", 0, 0, 0]]}}, "values": {"formation_energy_eV_per_atom": -0.304, "energy_above_hull_meV_per_atom": 2, "cohesive_energy_eV_per_atom": 2.34, "band_gap_eV": 0.0, "states_at_fermi_level_per_eV_per_atom": 0.52, "unenhanced_sommerfeld_coefficient_mJ_per_K2_per_mol_of_atoms": 1.21, "density_g_per_cm3": 3.43, "volume_Å3_per_atom": 23.76, "magnetic_order": "none", "dimensions_of_bonding": 3, "is_polar": false, "nearest_neighbours_Å": {"Zn–Zn": 2.6, "Zn–Al": 2.62, "Ca–Zn": 3.08}, "neighbours": {"Ca1": "7 Zn (2 at 3.08, 4 at 3.25 and 1 at 3.28 Å), 2 Al at 3.48 Å and 6 Ca (2 at 3.74 and 4 at 3.76 Å)", "Ca2": "6 Zn (1 at 3.13, 2 at 3.14 and 3 at 3.20 Å), 3 Al (1 at 3.34 and 2 at 3.59 Å) and 5 Ca (2 at 3.70, 1 at 3.74 and 2 at 3.76 Å)", "Zn1": "2 Zn at 2.60 Å (119° apart) and 7 Ca (2 at 3.08, 4 at 3.14 and 1 at 3.28 Å)", "Zn2": "2 Zn at 2.60 and 2.84 Å, 2 Al at 2.62 Å and 6 Ca (1 at 3.13, 3 at 3.20 and 2 at 3.25 Å)", "Al": "4 Zn at 2.62 Å and 8 Ca (2 at 3.34, 2 at 3.48 and 4 at 3.59 Å) [icosahedron]"}, "lowest_mixture_of_other_formulas": [{"formula": "Ca2Zn2Al", "space_group": "Immm", "share_of_atoms": 0.714, "formation_energy_eV_per_atom": -0.328, "structure_is_by_analogy": true}, {"formula": "CaZn", "space_group": "Pnma", "share_of_atoms": 0.286, "formation_energy_eV_per_atom": -0.252, "structure_is_by_analogy": true}], "energy_above_that_mixture_meV_per_atom": 2}, "notes_on_the_results": {"notes": ["Learned potentials relaxed some other structures of this formula and put them higher, and DFT didn't calculate them, so one may still be lower. The nearest is in space group C2/m, and is estimated to lie about 15 meV per atom higher.", "The relaxed crystal is itself among the listed phases, one built by analogy with a form of Ca₃Ni₃Al.", "No lower state came from starting with parallel or opposed spins."]}, "run_times": {"relaxation_and_ground_state": ["The learned potential PET-MAD, first guess at the structure, which DFT may not use (14 atoms): 16 s on 4 vCPUs (AMD EPYC).", "r²SCAN single point, 8 runs (14 atoms): from 20 s (96 k-points, light settings) to 79 s (96 k-points, spin-polarised, light settings) on 4 vCPUs (AMD EPYC), summing to 6.2 min.", "r²SCAN single point, 3 runs: from 15 s (14 atoms, 288 k-points) to 26 s (28 atoms, 48 k-points, spin-polarised, light settings) on 16 vCPUs (AMD EPYC), summing to 65 s.", "r²SCAN relaxation (14 atoms, 180 k-points, 6 steps): 19 s on 16 vCPUs (AMD EPYC).", "r²SCAN single point with band energies (14 atoms, 180 k-points, bands at 150 k-points): 20 s on 16 vCPUs (AMD EPYC).", "Together these used 54 vCPU-minutes."]}}